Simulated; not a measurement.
{"material": "F-43m TaRuSb(110) on Fmmm Rb₂P₃(111)", "family": "junctions of semiconductors and insulators", "design": {"substrate": "Rb2P3", "film": "TaRuSb", "fit": 1}, "method": "One abrupt interface between two stoichiometric slabs in vacuum, at 0 K, with the film strained to the substrate. Indices are on the axes of each space group's standard setting. Each crystal was relaxed beforehand in r²SCAN+rVV10 in VASP. The learned potential PET-MAD ranked its faces and endings, and with D3 chose the arrangement, and but for magnetic metals and some other magnets set the film's thinning and inner displacements and each slab's far face, which DFT holds as they are. r²SCAN+rVV10 in our DFT code (PAW, 480 eV, dipole correction) relaxed up to 6 Å on each side of the interface, and the same atoms of each slab alone, for up to three pairs of endings. The values are those of the pair with the highest work of separation less the cost of its two cuts, which is the potential's less what the bare slabs gain in DFT. Band edges are those of the unstrained bulk crystals in HSE06, plus any spin–orbit shift from r²SCAN in VASP, lined up by the atoms' potentials in each slab's middle, and followed to the interface along any field there.", "check_against_measurements": {"summary": "The valence offsets were compared with published measurements on 103 pairs, whatever face was measured, and the conduction offsets on 40, many of them derived from measured gaps. They were 0.91 and 0.93 eV off (root mean square). Half of the valence offsets were within 0.38 eV, but 19 missed by over 1 eV, and the worst by 3.9 eV. Sorted afterwards, those with a face that is said to be made neutral by a partly filled plane, or with a warning of a field, did no better than predicting no change, and those with a gap of over 6 eV were about 1.2 eV off. The work and the dipole are unchecked. About a fifth of the library was added after this comparison: most of its magnets, ordered alloys and semimetals, every crystal of over 24 atoms, and those with Pr, Nd or a noble gas.", "properties": {"valence offset": {"bar": "missed, with a mean error in a change of 0.92 eV, against a bar of 0.35 and 1.76 for predicting no change", "least_change_taken_as_resolved": "0.95 eV"}, "conduction offset": {"bar": "missed, with a mean error in a change of 0.70 eV, against a bar of 0.35 and 1.42 for predicting no change", "least_change_taken_as_resolved": "0.95 eV"}}}, "known_limit": "Our DFT code often warns that a k-mesh, which is shifted off Γ, lacks the crystal's symmetry. For 107 bulk crystals with that warning, the HSE06 gaps were within 0.1 eV of VASP's. Its effect on the slabs is untested.", "warnings": ["Nothing tests how far the two crystals would react in time, or whether this interface could be grown. Other faces, endings or oxygen contents can give very different values."], "caution": "Some of these results are doubtful; see the notes after them.", "substrate": {"formula": "Rb2P3", "space_group": "Fmmm", "lattice_lengths_A": [8.96, 9.588, 14.57], "face": "(111)", "cells_in_the_ending": 1, "outer_planes_before_relaxing": "Rb₂P, P₂ at 0.8 Å, P₂ at 2.5 Å", "on_the_relaxed_bare_face": "each element's outermost atom lies at a depth of 0.0 Å for P and 0.1 Å for Rb", "hse06_gap_eV": 1.36, "r2scan_rvv10_gap_without_spin_orbit_coupling_eV": 0.94, "spin_orbit_coupling_included": true, "bare_ionisation_energy_eV": 2.76, "bare_electron_affinity_eV": 1.41}, "film": {"formula": "TaRuSb", "space_group": "F-43m", "lattice_lengths_A": [6.141, 6.141, 6.141], "face": "(110)", "cells_in_the_ending": 1, "outer_planes_before_relaxing": "TaRuSb, TaRuSb at 2.2 Å", "on_the_relaxed_bare_face": "each element's outermost atom lies at a depth of 0.0 Å for Sb, 0.4 Å for Ru and 0.4 Å for Ta", "note": "The lattice lengths are the unstrained crystal's, and the bare levels the strained film's.", "hse06_gap_eV": 1.25, "r2scan_rvv10_gap_without_spin_orbit_coupling_eV": 0.86, "spin_orbit_coupling_included": true, "bare_ionisation_energy_eV": 4.75, "bare_electron_affinity_eV": 3.5}, "fit": "4 cells of TaRuSb(110) on 2 of Rb₂P₃(111), with [1-10] along [10-1], in 104.8 Å² and 212 atoms; the film is strained by +1.0% and −2.7% in the plane and +1.0% along its normal", "values": {"valence_offset_eV": 0.71, "conduction_offset_eV": 0.6, "work_of_separation_J_per_m2": 1.25, "shortest_distance_across_A": 2.25, "interface_dipole_eV": 2.69, "alignment": "staggered (type II), with the lower conduction edge in Rb₂P₃ and the higher valence edge in TaRuSb"}, "standard_errors": {}, "definitions": {"valence_offset_eV": "The film's valence edge less the substrate's.", "conduction_offset_eV": "The film's conduction edge less the substrate's.", "work_of_separation_J_per_m2": "The energy to part the interface into two relaxed slabs, with the film still strained.", "shortest_distance_across_A": "The shortest distance between an atom of the substrate and one of the film.", "interface_dipole_eV": "How far joining raises the film's levels against the substrate's, from where a common vacuum level puts them."}, "search": ["the learned potential PET-MAD, with D3's dispersion, relaxed 32 placings, and has a work of separation of 1.45 J/m² for this one", "Rb₂P₃ ends, before relaxing and in one cell of its face, in Rb₂P, P₂ at 0.8 Å, P₂ at 2.5 Å", "TaRuSb ends, before relaxing and in one cell of its face, in TaRuSb, TaRuSb at 2.2 Å"], "other_endings": [], "bonding": "shortest distance across 2.25 Å (Ru–P, the film's atom first); contacts within 1.17 times their covalent radii and 0.7 Å of both atoms' shortest: Ru–P 2.9 per nm² at 2.25–2.38 Å, Ta–P 7.6 per nm² at 2.41–2.83 Å, Sb–P 1.0 per nm² at 2.68 Å, Ru–Rb 1.0 per nm² at 3.09 Å, Sb–Rb 4.8 per nm² at 3.23–3.67 Å", "structure": {"cell_A": [[3.059, 7.987, 0.0], [-10.064, 7.987, 0.0], [0.0, 0.0, 60.48]], "symbols": "Rb P Rb P P P P Rb P Rb Rb P Rb P P P P Rb P Rb Rb P Rb P P P P Rb P Rb Rb P Rb P P P P Rb P Rb Rb P Rb P P P P Rb P Rb Rb P Rb P P P P Rb P Rb Rb P Rb P P P P Rb P Rb Rb P Rb P P P P Rb P Rb Ta Ru Sb Ta Ru Sb Ta Ru Sb Ta Ru Sb Ta Ru Sb Ta Ru Sb Ta Ru Sb Ta Ru Sb Ta Ru Sb Ta Ru Sb Ta Ru Sb Ta Ru Sb Ta Ru Sb Ta Ru Sb Ta Ru Sb Ta Ru Sb Ta Ru Sb Ta Ru Sb Ta Ru Sb Ta Ru Sb Ta Ru Sb Ta Ru Sb Ta Ru Sb Ta Ru Sb Ta Ru Sb Ta Ru Sb Ta Ru Sb Ta Ru Sb Ta Ru Sb Ta Ru Sb Ta Ru Sb Ta Ru Sb Ta Ru Sb Ta Ru Sb Ta Ru Sb Ta Ru Sb Ta Ru Sb Ta Ru Sb Ta Ru Sb Ta Ru Sb Ta Ru Sb Ta Ru Sb Ta Ru Sb Ta Ru Sb", "substrate_atoms": 80, "positions_from_the_learned_potential_A": [[-0.27, 10.03, 7.57], [-0.08, 0.91, 7.56], [-1.49, 6.06, 7.87], [1.76, 7.36, 8.42], [-0.12, 2.89, 8.37], [0.45, 7.83, 10.07], [-1.36, 3.35, 10.09], [-4.64, 4.69, 10.77], [0.44, 9.8, 10.93], [-2.88, 8.65, 10.95], [0.2, 7.46, 13.54], [-3.12, 6.28, 13.55], [-1.11, 3.39, 13.73], [-4.39, 4.74, 14.34], [-3.12, 8.24, 14.43], [0.9, 5.17, 16.02], [2.17, 8.68, 16.11], [-1.11, 10.03, 16.72], [0.9, 7.13, 16.9], [-2.42, 5.95, 16.9], [0.64, 4.78, 19.51], [-2.68, 3.6, 19.52], [-0.67, 0.7, 19.7], [-0.89, 10.04, 20.31], [-2.68, 5.56, 20.4], [-2.15, 10.48, 21.99], [-3.95, 6.0, 22.08], [-0.67, 7.35, 22.69], [1.35, 4.45, 22.87], [-1.97, 3.27, 22.88], [-2.49, 10.01, 25.51], [0.67, 9.12, 25.33], [-3.41, 6.07, 25.32], [-0.3, 7.49, 26.35], [-2.04, 3.03, 26.35], [-1.53, 8.08, 28.14], [-3.33, 3.53, 28.08], [0.05, 4.85, 28.0], [-0.59, 9.68, 29.23], [2.4, 8.47, 28.08], [-6.84, 10.03, 7.57], [-3.58, 8.9, 7.56], [-4.99, 14.05, 7.87], [-4.8, 7.36, 8.42], [-3.63, 10.88, 8.37], [-6.11, 7.83, 10.07], [-4.86, 11.34, 10.09], [-8.14, 12.68, 10.77], [-6.12, 9.8, 10.93], [-9.45, 8.65, 10.95], [-6.36, 7.46, 13.54], [-6.63, 14.27, 13.55], [-4.61, 11.37, 13.73], [-7.89, 12.72, 14.34], [-9.69, 8.24, 14.43], [-5.66, 5.17, 16.02], [-4.39, 8.68, 16.11], [-7.67, 10.03, 16.72], [-5.66, 7.13, 16.9], [-5.92, 13.94, 16.9], [-5.92, 4.78, 19.51], [-6.18, 11.59, 19.52], [-4.17, 8.69, 19.7], [-7.45, 10.04, 20.31], [-6.18, 13.55, 20.4], [-8.72, 10.48, 21.99], [-7.45, 13.98, 22.08], [-7.23, 7.35, 22.69], [-5.21, 4.45, 22.87], [-5.48, 11.26, 22.88], [-8.96, 10.06, 25.39], [-5.85, 8.91, 26.3], [-7.21, 14.0, 25.56], [-7.4, 7.45, 26.86], [-6.18, 11.02, 26.79], [-7.76, 7.26, 29.02], [-6.39, 11.6, 29.02], [-3.49, 12.27, 27.73], [-8.25, 10.33, 28.93], [-4.37, 6.69, 28.33], [-2.87, 3.66, 52.61], [-6.49, 7.17, 52.6], [-5.67, 4.57, 52.92], [-5.01, 6.67, 50.61], [-4.28, 4.15, 50.55], [-2.11, 5.62, 50.49], [-2.87, 3.66, 48.34], [-6.46, 7.16, 48.35], [-5.76, 4.62, 48.38], [-5.01, 6.66, 46.18], [-4.32, 4.17, 46.18], [-2.1, 5.62, 46.18], [-2.87, 3.67, 43.99], [-6.46, 7.16, 43.99], [-5.76, 4.62, 43.99], [-5.01, 6.66, 41.8], [-4.32, 4.17, 41.8], [-2.1, 5.62, 41.79], [-2.87, 3.67, 39.61], [-6.46, 7.16, 39.6], [-5.76, 4.62, 39.6], [-5.01, 6.66, 37.41], [-4.32, 4.17, 37.41], [-2.1, 5.62, 37.41], [-2.87, 3.67, 35.24], [-6.46, 7.16, 35.24], [-5.77, 4.63, 35.23], [-4.99, 6.67, 33.06], [-4.31, 4.15, 33.1], [-2.15, 5.64, 33.08], [-2.85, 3.69, 30.79], [-6.45, 7.15, 30.93], [-5.7, 4.57, 30.92], [-1.34, 7.65, 52.61], [-4.96, 11.17, 52.6], [-4.14, 8.57, 52.92], [-3.48, 10.66, 50.61], [-2.76, 8.15, 50.55], [-0.58, 9.62, 50.49], [-1.34, 7.66, 48.34], [-4.93, 11.15, 48.35], [-4.23, 8.61, 48.38], [-3.48, 10.66, 46.18], [-2.79, 8.16, 46.18], [-0.57, 9.62, 46.18], [-1.34, 7.66, 43.99], [-4.93, 11.15, 43.99], [-4.23, 8.62, 43.99], [-3.48, 10.66, 41.8], [-2.79, 8.16, 41.8], [-0.57, 9.62, 41.79], [-1.34, 7.66, 39.61], [-4.93, 11.15, 39.6], [-4.23, 8.62, 39.6], [-3.48, 10.66, 37.41], [-2.79, 8.16, 37.41], [-0.57, 9.62, 37.41], [-1.34, 7.66, 35.24], [-4.93, 11.15, 35.24], [-4.23, 8.62, 35.23], [-3.47, 10.66, 33.06], [-2.76, 8.18, 33.1], [-0.56, 9.63, 33.09], [-1.29, 7.68, 30.81], [-4.99, 11.18, 30.9], [-4.14, 8.64, 30.89], [-7.14, 9.65, 52.61], [-0.69, 5.18, 52.6], [0.13, 2.58, 52.92], [0.79, 4.67, 50.61], [-8.55, 10.14, 50.55], [-6.38, 11.61, 50.49], [-7.13, 9.65, 48.34], [-0.66, 5.16, 48.35], [0.04, 2.62, 48.38], [0.79, 4.67, 46.18], [-8.59, 10.15, 46.18], [-6.36, 11.61, 46.18], [-7.14, 9.66, 43.99], [-0.66, 5.16, 43.99], [0.04, 2.63, 43.99], [0.79, 4.67, 41.8], [-8.59, 10.15, 41.8], [-6.36, 11.61, 41.79], [-7.14, 9.66, 39.61], [-0.66, 5.16, 39.6], [0.04, 2.63, 39.6], [0.79, 4.67, 37.41], [-8.59, 10.15, 37.41], [-6.36, 11.61, 37.41], [-7.14, 9.65, 35.22], [-0.65, 5.16, 35.24], [0.04, 2.63, 35.21], [0.78, 4.69, 33.05], [-8.56, 10.14, 33.05], [-6.37, 11.63, 33.05], [-7.06, 9.61, 30.9], [-0.72, 5.22, 31.01], [0.06, 2.68, 30.92], [-5.61, 13.64, 52.61], [0.84, 9.17, 52.6], [1.66, 6.57, 52.92], [-0.74, 0.68, 50.61], [-7.02, 14.14, 50.55], [-7.91, 7.62, 50.49], [-5.6, 13.65, 48.34], [0.87, 9.16, 48.35], [1.57, 6.62, 48.38], [-0.74, 0.67, 46.18], [-7.06, 14.15, 46.18], [-7.89, 7.62, 46.18], [-5.61, 13.65, 43.99], [0.87, 9.16, 43.99], [1.57, 6.62, 43.99], [-0.74, 0.67, 41.8], [-7.06, 14.15, 41.8], [-7.89, 7.62, 41.79], [-5.61, 13.65, 39.61], [0.87, 9.16, 39.6], [1.57, 6.62, 39.6], [-0.74, 0.67, 37.41], [-7.06, 14.15, 37.41], [-7.89, 7.62, 37.41], [-5.62, 13.65, 35.23], [0.89, 9.15, 35.25], [1.57, 6.62, 35.23], [-0.71, 0.65, 33.06], [-7.05, 14.14, 33.07], [-7.9, 7.57, 33.03], [-5.68, 13.64, 30.67], [0.87, 9.2, 30.98], [1.62, 6.58, 30.83]], "relaxed_positions_A": [[-0.27, 10.03, 7.57], [-0.08, 0.91, 7.56], [-1.49, 6.06, 7.87], [1.76, 7.36, 8.42], [-0.12, 2.89, 8.37], [0.45, 7.83, 10.07], [-1.36, 3.35, 10.09], [-4.64, 4.69, 10.77], [0.44, 9.8, 10.93], [-2.88, 8.65, 10.95], [0.2, 7.46, 13.54], [-3.12, 6.28, 13.55], [-1.11, 3.39, 13.73], [-4.39, 4.74, 14.34], [-3.12, 8.24, 14.43], [0.9, 5.17, 16.02], [2.17, 8.68, 16.11], [-1.11, 10.03, 16.72], [0.9, 7.13, 16.9], [-2.42, 5.95, 16.9], [0.64, 4.78, 19.51], [-2.68, 3.6, 19.52], [-0.67, 0.7, 19.7], [-0.89, 10.04, 20.31], [-2.68, 5.56, 20.4], [-2.15, 10.48, 21.99], [-3.95, 6.0, 22.08], [-0.67, 7.35, 22.69], [1.35, 4.45, 22.87], [-1.97, 3.27, 22.88], [-2.53, 9.97, 25.45], [0.66, 9.1, 25.32], [-3.49, 6.11, 25.33], [-0.34, 7.49, 26.33], [-2.09, 3.03, 26.3], [-1.57, 8.13, 28.1], [-3.35, 3.5, 28.05], [-0.01, 4.85, 28.01], [-0.62, 9.69, 29.25], [2.4, 8.49, 28.08], [-6.84, 10.03, 7.57], [-3.58, 8.9, 7.56], [-4.99, 14.05, 7.87], [-4.8, 7.36, 8.42], [-3.63, 10.88, 8.37], [-6.11, 7.83, 10.07], [-4.86, 11.34, 10.09], [-8.14, 12.68, 10.77], [-6.12, 9.8, 10.93], [-9.45, 8.65, 10.95], [-6.36, 7.46, 13.54], [-6.63, 14.27, 13.55], [-4.61, 11.37, 13.73], [-7.89, 12.72, 14.34], [-9.69, 8.24, 14.43], [-5.66, 5.17, 16.02], [-4.39, 8.68, 16.11], [-7.67, 10.03, 16.72], [-5.66, 7.13, 16.9], [-5.92, 13.94, 16.9], [-5.92, 4.78, 19.51], [-6.18, 11.59, 19.52], [-4.17, 8.69, 19.7], [-7.45, 10.04, 20.31], [-6.18, 13.55, 20.4], [-8.72, 10.48, 21.99], [-7.45, 13.98, 22.08], [-7.23, 7.35, 22.69], [-5.21, 4.45, 22.87], [-5.48, 11.26, 22.88], [-8.98, 9.97, 25.35], [-5.77, 8.9, 26.28], [-7.21, 13.91, 25.7], [-7.4, 7.41, 26.75], [-6.27, 10.97, 26.69], [-7.68, 7.08, 28.9], [-6.44, 11.62, 29.05], [-3.52, 12.05, 27.78], [-8.29, 10.34, 28.94], [-4.38, 6.63, 28.33], [-2.86, 3.66, 52.63], [-6.48, 7.18, 52.63], [-5.65, 4.58, 52.94], [-5.0, 6.67, 50.64], [-4.27, 4.15, 50.57], [-2.1, 5.62, 50.51], [-2.85, 3.67, 48.36], [-6.45, 7.16, 48.37], [-5.75, 4.62, 48.41], [-5.0, 6.66, 46.21], [-4.31, 4.17, 46.2], [-2.09, 5.62, 46.2], [-2.86, 3.67, 44.01], [-6.44, 7.16, 44.01], [-5.75, 4.63, 44.01], [-5.0, 6.66, 41.82], [-4.31, 4.17, 41.82], [-2.09, 5.62, 41.82], [-2.86, 3.67, 39.63], [-6.44, 7.16, 39.63], [-5.75, 4.63, 39.63], [-5.0, 6.66, 37.44], [-4.31, 4.17, 37.44], [-2.09, 5.62, 37.43], [-2.85, 3.67, 35.26], [-6.45, 7.16, 35.24], [-5.75, 4.63, 35.26], [-5.01, 6.69, 33.04], [-4.3, 4.18, 33.09], [-2.14, 5.66, 33.11], [-2.9, 3.73, 30.83], [-6.54, 7.16, 30.84], [-5.73, 4.58, 30.94], [-1.33, 7.66, 52.63], [-4.95, 11.17, 52.63], [-4.12, 8.57, 52.94], [-3.47, 10.66, 50.64], [-2.74, 8.15, 50.57], [-0.57, 9.62, 50.51], [-1.33, 7.66, 48.36], [-4.92, 11.16, 48.37], [-4.22, 8.62, 48.41], [-3.47, 10.66, 46.21], [-2.78, 8.16, 46.2], [-0.56, 9.62, 46.2], [-1.33, 7.66, 44.01], [-4.92, 11.16, 44.01], [-4.22, 8.62, 44.01], [-3.47, 10.66, 41.82], [-2.78, 8.16, 41.82], [-0.56, 9.62, 41.82], [-1.33, 7.66, 39.63], [-4.92, 11.16, 39.63], [-4.22, 8.62, 39.63], [-3.47, 10.66, 37.44], [-2.78, 8.16, 37.44], [-0.56, 9.62, 37.43], [-1.33, 7.67, 35.26], [-4.92, 11.16, 35.25], [-4.23, 8.62, 35.25], [-3.49, 10.67, 33.05], [-2.77, 8.18, 33.08], [-0.57, 9.64, 33.12], [-1.39, 7.72, 30.87], [-5.01, 11.19, 30.91], [-4.17, 8.64, 30.84], [-7.13, 9.65, 52.63], [-0.68, 5.18, 52.63], [0.14, 2.58, 52.94], [0.8, 4.67, 50.64], [-8.54, 10.14, 50.57], [-6.37, 11.61, 50.51], [-7.12, 9.66, 48.36], [-0.65, 5.17, 48.37], [0.05, 2.63, 48.41], [0.8, 4.67, 46.21], [-8.58, 10.16, 46.2], [-6.35, 11.62, 46.2], [-7.13, 9.66, 44.01], [-0.65, 5.17, 44.01], [0.05, 2.63, 44.01], [0.8, 4.67, 41.82], [-8.58, 10.16, 41.82], [-6.35, 11.62, 41.82], [-7.13, 9.66, 39.63], [-0.65, 5.17, 39.63], [0.05, 2.63, 39.63], [0.8, 4.67, 37.44], [-8.58, 10.16, 37.44], [-6.35, 11.62, 37.43], [-7.13, 9.66, 35.24], [-0.65, 5.17, 35.25], [0.06, 2.63, 35.24], [0.76, 4.69, 33.01], [-8.56, 10.14, 33.06], [-6.37, 11.64, 33.08], [-7.07, 9.62, 30.9], [-0.77, 5.22, 30.99], [0.03, 2.69, 30.94], [-5.6, 13.65, 52.63], [0.85, 9.17, 52.63], [1.67, 6.57, 52.94], [-0.73, 0.68, 50.64], [-7.01, 14.14, 50.57], [-7.9, 7.62, 50.51], [-5.59, 13.65, 48.36], [0.88, 9.16, 48.37], [1.58, 6.62, 48.41], [-0.73, 0.67, 46.21], [-7.05, 14.15, 46.2], [-7.88, 7.62, 46.2], [-5.6, 13.65, 44.01], [0.88, 9.16, 44.01], [1.58, 6.62, 44.01], [-0.73, 0.67, 41.82], [-7.05, 14.15, 41.82], [-7.88, 7.62, 41.82], [-5.6, 13.65, 39.63], [0.88, 9.16, 39.63], [1.58, 6.62, 39.63], [-0.73, 0.67, 37.44], [-7.05, 14.15, 37.44], [-7.88, 7.62, 37.43], [-5.61, 13.66, 35.23], [0.89, 9.15, 35.26], [1.58, 6.62, 35.24], [-0.72, 0.66, 33.05], [-7.07, 14.15, 33.04], [-7.9, 7.57, 33.03], [-5.75, 13.61, 30.6], [0.85, 9.21, 30.99], [1.57, 6.62, 30.82]], "largest_force_eV_per_A": 0.047}, "notes_on_the_results": {"warnings": ["Alone, the slab of TaRuSb has states deep in its gap, as a face that isn't fully reconstructed does. Its bare levels, the dipole and the work may therefore be far from a real surface's, and so may the line-up where the crystals hardly bond.", "The joined cell has rearranged, moving an atom of Rb in Rb₂P₃ by 2.1 Å, and another search could end elsewhere.", "The crystals have begun to react or mix, and the values include that. These atoms have lost at least half of their shortest bonds to their own crystal, and are bonded to the other: 1 P of Rb₂P₃ (from P to Ru) and 1 P of Rb₂P₃ (from P to Ta)."]}, "run_times": ["structure search with the learned potential PET-MAD and D3 (212 atoms): 394 s on 16 vCPUs (AMD EPYC).", "r²SCAN+rVV10 potentials and edges of a bulk crystal in our DFT code, 2 runs (3 to 10 atoms): 5 to 9 s each on 16 vCPUs (AMD EPYC, Intel Xeon).", "HSE06 band edges of a bulk crystal in our DFT code, 2 runs (3 to 10 atoms): 8 to 11 s each on 16 vCPUs (AMD EPYC).", "r²SCAN+rVV10 relaxation of a slab in our DFT code, 3 runs (80 to 212 atoms): 100 to 1,570 s each on 16 vCPUs (Intel Xeon).", "r²SCAN+rVV10 single point of a slab in our DFT code (212 atoms): 304 s on 60 vCPUs (Intel Xeon).", "r²SCAN+rVV10 single point of a slab in our DFT code, 2 runs (80 to 132 atoms): 32 to 186 s each on 16 vCPUs (AMD EPYC, Intel Xeon)."]}